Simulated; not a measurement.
{"material": "P6₃/mmc Hf(0001) on Aea2 Si₂CN₄(100)", "family": "metals on semiconductors and insulators", "design": {"substrate": "Si2CN4", "film": "Hf", "fit": 1}, "method": "One abrupt interface between two stoichiometric slabs in vacuum, at 0 K, with the film strained to the substrate. Indices are on the axes of each space group's standard setting. Each crystal was relaxed beforehand in r²SCAN+rVV10 in VASP. The learned potential PET-MAD ranked its faces and endings, and with D3 chose the arrangement, and but for magnetic metals and some other magnets set the film's thinning and inner displacements and each slab's far face, which DFT holds as they are. r²SCAN+rVV10 in our DFT code (PAW, 480 eV, dipole correction) relaxed up to 6 Å on each side of the interface, and the same atoms of each slab alone, for up to three pairs of endings. The values are those of the pair with the highest work of separation less the cost of its two cuts, which is the potential's less what the bare slabs gain in DFT. Band edges are those of the unstrained bulk crystals in HSE06, plus any spin–orbit shift from r²SCAN in VASP, lined up by the atoms' potentials in each slab's middle, and followed to the interface along any field there.", "check_against_measurements": {"summary": "The barriers were compared with published measurements on 249 pairs, whatever face was measured and with a pair's two barriers related by its measured gap, and were 0.45 eV off for electrons and 0.53 for holes (root mean square), with the largest misses on wide gaps. Their differences between two substrates under one metal beat predicting none, though for electrons only narrowly without the gaps of over 5 eV, but those between two metals on one substrate didn't: they were 0.44 eV off against 0.38, though 70% of those measured at 0.2 eV or more had the right sign. The works were compared with those of 62 pairs, mostly from liquid drops on ceramics or glass and then raised by 28% (the median by which the solid metals' calculated surface energies exceed their liquids' measured surface tensions), and were 0.76 J/m² too high on average, most of all on nitrides, SiC and diamond, and their differences were worse than predicting none (1.04 against 0.54 J/m²). The dipole is unchecked. Where two metals' barriers were calculated to differ by 0.65 eV or more, the measured difference was typically a third of that, so a ranking of metals is the calculation's, and may not hold in real contacts. The 25 electron barriers that were calculated at 0.6 eV or less, with 1.5 eV or more for holes, were 0.5 eV too low on average. About a fifth of the library was added after this comparison: most of its magnets, ordered alloys and semimetals, every crystal of over 24 atoms, and those with Pr, Nd or a noble gas. Eleven electron barriers with those metals, seven of them Cr's, were then 0.77 eV off, or 0.43 without Cr on BN, which was 2.2 eV too low. Three more were stopped unfinished.", "properties": {"electron barrier": {"bar": "missed, with an error in a change of substrate of 0.63 eV, against a bar of 0.40 and 1.31 for predicting no change", "least_change_taken_as_resolved": "0.65 eV"}, "hole barrier": {"bar": "missed, with an error in a change of substrate of 0.80 eV, against a bar of 0.40 and 1.71 for predicting no change", "least_change_taken_as_resolved": "0.8 eV"}}, "failed": {"a barrier's change between two metals on one substrate": "an error of 0.44 eV, against a bar of 0.40 and 0.38 for predicting no change", "work of separation": "an error in a change of 1.04 J/m², against a bar of 0.45 and 0.54 for predicting no change"}}, "known_limit": "Against measurements of liquid metals on crystals with a gap, this method's works of separation did worse than predicting no change. They are those of ideal, clean faces, and can be many times the measured ones, above all on diamond, SiC and nitrides. Our DFT code often warns that a k-mesh, which is shifted off Γ, lacks the crystal's symmetry. For 107 bulk crystals with that warning, the HSE06 gaps were within 0.1 eV of VASP's. Its effect on the slabs is untested.", "warnings": ["Nothing tests how far the two crystals would react in time, or whether this interface could be grown. Other faces, endings or oxygen contents can give very different values."], "caution": "Some of these results are doubtful; see the notes after them.", "substrate": {"formula": "Si2CN4", "space_group": "Aea2", "lattice_lengths_A": [5.447, 13.937, 4.835], "face": "(100)", "cells_in_the_ending": 1, "outer_planes_before_relaxing": "SiN, CN₂ at 0.7 Å, SiN at 1.3 Å, SiN at 2.8 Å", "on_the_relaxed_bare_face": "each element's outermost atom lies at a depth of 0.0 Å for N, 0.4 Å for C and 0.5 Å for Si", "hse06_gap_eV": 5.77, "r2scan_rvv10_gap_without_spin_orbit_coupling_eV": 4.9, "spin_orbit_coupling_included": false, "bare_ionisation_energy_eV": 7.69, "bare_electron_affinity_eV": 1.92}, "film": {"formula": "Hf", "space_group": "P6_3/mmc", "lattice_lengths_A": [3.183, 3.183, 5.022], "face": "(0001)", "cells_in_the_ending": 1, "outer_planes_before_relaxing": "Hf, Hf at 2.5 Å", "note": "The lattice lengths are the unstrained crystal's, and the bare levels the strained film's.", "bare_work_function_eV": 4.57}, "fit": "15 cells of Hf(0001) on 4 of Si₂CN₄(100), with [11-20] along [001], in 134.8 Å² and 271 atoms; the film is strained by +1.3% and +1.1% in the plane and −0.4% along its normal", "values": {"electron_barrier_eV": 2.67, "hole_barrier_eV": 3.09, "work_of_separation_J_per_m2": 2.45, "shortest_distance_across_A": 2.07, "interface_dipole_eV": -0.02}, "standard_errors": {}, "definitions": {"electron_barrier_eV": "The substrate's conduction edge less the Fermi level.", "hole_barrier_eV": "The Fermi level less the substrate's valence edge.", "work_of_separation_J_per_m2": "The energy to part the interface into two relaxed slabs, with the film still strained.", "shortest_distance_across_A": "The shortest distance between an atom of the substrate and one of the film.", "interface_dipole_eV": "How far joining raises the film's levels against the substrate's, from where a common vacuum level puts them."}, "search": ["the learned potential PET-MAD, with D3's dispersion, relaxed 32 placings, and has a work of separation of 2.50 J/m² for this one", "Si₂CN₄ ends, before relaxing and in one cell of its face, in SiN, CN₂ at 0.7 Å, SiN at 1.3 Å, SiN at 2.8 Å", "Hf ends, before relaxing and in one cell of its face, in Hf, Hf at 2.5 Å"], "other_endings": [], "bonding": "shortest distance across 2.07 Å (Hf–N, the film's atom first); contacts within 1.17 times their covalent radii and 0.7 Å of both atoms' shortest: Hf–N 14.1 per nm² at 2.07–2.84 Å, Hf–C 5.2 per nm² at 2.17–2.92 Å, Hf–Si 5.2 per nm² at 2.51–3.08 Å", "structure": {"cell_A": [[9.67, 0.0, 0.0], [4.835, 13.937, 0.0], [0.0, 0.0, 43.2]], "symbols": "N Si N C N Si N N Si N C N Si N N Si N C N Si N N Si N C N Si N N Si N C N Si N N Si N C N Si N N Si N C N Si N N Si N C N Si N N Si N C N Si N N Si N C N Si N N Si N C N Si N N Si N C N Si N N Si N C N Si N N Si N C N Si N N Si N C N Si N N Si N C N Si N N Si N C N Si N N Si N C N Si N N Si N C N Si N N Si N C N Si N N Si N C N Si N N Si N C N Si N N Si N C N Si N N Si N C N Si N N Si N C N Si N N Si N C N Si N N Si N C N Si N N Si N C N Si N Hf Hf Hf Hf Hf Hf Hf Hf Hf Hf Hf Hf Hf Hf Hf Hf Hf Hf Hf Hf Hf Hf Hf Hf Hf Hf Hf Hf Hf Hf Hf Hf Hf Hf Hf Hf Hf Hf Hf Hf Hf Hf Hf Hf Hf Hf Hf Hf Hf Hf Hf Hf Hf Hf Hf Hf Hf Hf Hf Hf Hf Hf Hf Hf Hf Hf Hf Hf Hf Hf Hf Hf Hf Hf Hf", "substrate_atoms": 196, "positions_from_the_learned_potential_A": [[4.1, 2.68, 6.95], [2.61, 2.33, 7.45], [1.89, 0.84, 7.38], [6.97, 13.57, 7.41], [4.68, 5.42, 7.44], [4.81, 3.79, 7.97], [1.66, 3.5, 8.24], [4.1, 3.74, 9.58], [2.42, 4.1, 9.7], [2.15, 5.76, 9.89], [9.45, 13.9, 10.18], [4.61, 1.13, 10.47], [4.84, 2.79, 10.81], [1.67, 3.19, 10.97], [4.1, 3.17, 12.32], [2.42, 2.82, 12.48], [2.14, 1.2, 12.86], [2.18, 0.0, 13.0], [4.56, 5.77, 13.14], [4.84, 4.15, 13.53], [1.68, 3.8, 13.68], [4.1, 3.8, 15.04], [2.42, 4.15, 15.2], [2.14, 5.77, 15.58], [4.59, 0.0, 15.72], [4.56, 1.2, 15.87], [4.84, 2.82, 16.25], [1.68, 3.17, 16.4], [4.1, 3.17, 17.77], [2.42, 2.82, 17.92], [2.14, 1.2, 18.31], [2.18, 0.0, 18.45], [4.56, 5.77, 18.59], [4.84, 4.15, 18.97], [1.68, 3.8, 19.13], [4.07, 3.79, 20.5], [2.41, 4.24, 20.62], [2.22, 5.92, 20.87], [9.4, 13.92, 21.29], [4.47, 1.16, 21.55], [4.76, 2.82, 21.74], [1.6, 3.39, 21.9], [4.0, 3.33, 23.28], [2.28, 3.12, 23.46], [1.78, 1.56, 23.99], [2.24, 0.5, 24.66], [4.71, 6.11, 22.94], [4.7, 4.74, 24.12], [1.53, 4.18, 24.68], [6.52, 9.65, 6.95], [5.03, 9.3, 7.45], [4.3, 7.8, 7.38], [4.55, 6.6, 7.41], [7.1, 12.39, 7.44], [7.23, 10.76, 7.97], [4.08, 10.46, 8.24], [6.52, 10.71, 9.58], [4.84, 11.07, 9.7], [4.56, 12.73, 9.89], [7.04, 6.93, 10.18], [7.02, 8.1, 10.47], [7.26, 9.76, 10.81], [4.09, 10.16, 10.97], [6.52, 10.14, 12.32], [4.84, 9.78, 12.48], [4.56, 8.16, 12.86], [4.59, 6.97, 13.0], [6.98, 12.74, 13.14], [7.26, 11.12, 13.53], [4.1, 10.77, 13.68], [6.52, 10.77, 15.04], [4.84, 11.12, 15.2], [4.56, 12.74, 15.58], [7.01, 6.97, 15.72], [6.98, 8.16, 15.87], [7.26, 9.78, 16.25], [4.1, 10.14, 16.4], [6.52, 10.14, 17.77], [4.84, 9.78, 17.92], [4.56, 8.16, 18.31], [4.59, 6.97, 18.45], [6.98, 12.74, 18.59], [7.26, 11.12, 18.97], [4.1, 10.77, 19.13], [6.54, 10.74, 20.5], [4.88, 11.18, 20.61], [4.66, 12.82, 20.97], [7.05, 6.98, 21.28], [6.99, 8.15, 21.61], [7.3, 9.81, 21.74], [4.16, 10.25, 21.89], [6.58, 10.4, 23.23], [4.91, 10.06, 23.43], [4.7, 8.35, 23.91], [4.72, 7.24, 23.35], [6.73, 13.1, 24.36], [7.35, 11.45, 24.41], [4.21, 11.0, 24.71], [8.94, 2.68, 6.95], [7.45, 2.33, 7.45], [6.72, 0.84, 7.38], [11.8, 13.57, 7.41], [9.52, 5.42, 7.44], [9.65, 3.79, 7.97], [6.5, 3.5, 8.24], [8.93, 3.74, 9.58], [7.25, 4.1, 9.7], [6.98, 5.76, 9.89], [14.29, 13.9, 10.18], [9.44, 1.13, 10.47], [9.67, 2.79, 10.81], [6.51, 3.19, 10.97], [8.93, 3.17, 12.32], [7.26, 2.82, 12.48], [6.98, 1.2, 12.86], [7.01, 0.0, 13.0], [9.4, 5.77, 13.14], [9.68, 4.15, 13.53], [6.52, 3.8, 13.68], [8.93, 3.8, 15.04], [7.26, 4.15, 15.2], [6.98, 5.77, 15.58], [9.43, 0.0, 15.72], [9.4, 1.2, 15.87], [9.68, 2.82, 16.25], [6.52, 3.17, 16.4], [8.93, 3.17, 17.77], [7.26, 2.82, 17.92], [6.98, 1.2, 18.31], [7.01, 0.0, 18.45], [9.4, 5.77, 18.59], [9.68, 4.15, 18.97], [6.52, 3.8, 19.13], [8.9, 3.78, 20.47], [7.23, 4.15, 20.64], [7.04, 5.81, 21.02], [9.49, 0.05, 21.24], [9.42, 1.22, 21.52], [9.63, 2.88, 21.72], [6.45, 3.16, 21.87], [8.81, 3.39, 23.18], [7.14, 3.04, 23.44], [6.91, 1.62, 24.49], [7.85, 0.57, 24.72], [9.66, 6.2, 23.24], [9.53, 4.63, 24.15], [6.27, 4.08, 24.51], [11.35, 9.65, 6.95], [9.86, 9.3, 7.45], [9.14, 7.8, 7.38], [9.38, 6.6, 7.41], [11.94, 12.39, 7.44], [12.07, 10.76, 7.97], [8.92, 10.46, 8.24], [11.35, 10.71, 9.58], [9.67, 11.07, 9.7], [9.4, 12.73, 9.89], [11.87, 6.93, 10.18], [11.86, 8.1, 10.47], [12.09, 9.76, 10.81], [8.92, 10.16, 10.97], [11.35, 10.14, 12.32], [9.68, 9.78, 12.48], [9.4, 8.16, 12.86], [9.43, 6.97, 13.0], [11.81, 12.74, 13.14], [12.09, 11.12, 13.53], [8.93, 10.77, 13.68], [11.35, 10.77, 15.04], [9.68, 11.12, 15.2], [9.4, 12.74, 15.58], [11.85, 6.97, 15.72], [11.81, 8.16, 15.87], [12.09, 9.78, 16.25], [8.93, 10.14, 16.4], [11.35, 10.14, 17.77], [9.68, 9.78, 17.92], [9.4, 8.16, 18.31], [9.43, 6.97, 18.45], [11.81, 12.74, 18.59], [12.09, 11.12, 18.97], [8.93, 10.77, 19.13], [11.37, 10.75, 20.48], [9.7, 11.13, 20.61], [9.44, 12.74, 21.06], [11.92, 7.06, 21.22], [11.89, 8.21, 21.63], [12.16, 9.87, 21.72], [9.0, 10.08, 21.82], [11.44, 10.5, 23.16], [9.78, 10.09, 23.34], [9.63, 8.47, 24.18], [9.66, 7.31, 23.69], [12.57, 13.25, 24.19], [12.16, 11.56, 24.34], [9.06, 11.24, 24.33], [4.81, 13.46, 36.25], [6.43, 12.53, 33.84], [4.82, 13.46, 31.29], [6.42, 12.58, 28.76], [4.76, 13.26, 25.42], [6.43, 10.67, 36.25], [8.04, 9.74, 33.84], [6.43, 10.67, 31.29], [8.01, 9.78, 28.83], [6.14, 10.5, 26.59], [8.04, 7.88, 36.25], [9.65, 6.95, 33.84], [8.04, 7.88, 31.29], [9.56, 7.01, 28.78], [7.94, 8.02, 26.34], [9.65, 5.09, 36.25], [1.59, 4.17, 33.84], [9.65, 5.09, 31.29], [1.65, 4.1, 28.87], [9.74, 4.99, 26.64], [1.59, 2.31, 36.25], [3.21, 1.38, 33.84], [1.59, 2.31, 31.29], [3.31, 1.46, 28.7], [1.65, 2.23, 26.1], [11.26, 13.46, 36.25], [12.88, 12.53, 33.84], [11.26, 13.46, 31.29], [12.97, 12.65, 28.6], [11.23, 13.45, 26.2], [12.87, 10.67, 36.25], [4.82, 9.74, 33.84], [12.88, 10.67, 31.29], [4.78, 9.66, 28.89], [12.74, 10.44, 26.61], [4.81, 7.88, 36.25], [6.43, 6.95, 33.84], [4.82, 7.88, 31.29], [6.4, 6.97, 28.74], [4.77, 7.71, 26.13], [6.43, 5.09, 36.25], [8.04, 4.17, 33.84], [6.43, 5.09, 31.29], [8.0, 4.08, 28.82], [6.68, 5.17, 26.26], [8.04, 2.31, 36.25], [9.65, 1.38, 33.84], [8.04, 2.31, 31.29], [9.78, 1.37, 28.76], [8.22, 2.06, 26.33], [8.04, 13.46, 36.25], [9.65, 12.53, 33.84], [8.04, 13.46, 31.29], [9.74, 12.52, 28.78], [8.05, 13.53, 26.38], [9.65, 10.67, 36.25], [11.26, 9.74, 33.84], [9.65, 10.67, 31.29], [11.14, 9.69, 28.88], [9.57, 10.76, 26.3], [11.26, 7.88, 36.25], [3.21, 6.95, 33.84], [11.26, 7.88, 31.29], [3.1, 6.97, 28.7], [11.11, 7.95, 26.32], [3.2, 5.09, 36.25], [4.82, 4.17, 33.84], [3.21, 5.09, 31.29], [4.85, 4.21, 28.65], [3.05, 5.02, 26.27], [4.81, 2.31, 36.25], [6.43, 1.38, 33.84], [4.82, 2.31, 31.29], [6.42, 1.35, 28.65], [5.09, 2.41, 25.82]], "relaxed_positions_A": [[4.1, 2.68, 6.95], [2.61, 2.33, 7.45], [1.89, 0.84, 7.38], [6.97, 13.57, 7.41], [4.68, 5.42, 7.44], [4.81, 3.79, 7.97], [1.66, 3.5, 8.24], [4.1, 3.74, 9.58], [2.42, 4.1, 9.7], [2.15, 5.76, 9.89], [9.45, 13.9, 10.18], [4.61, 1.13, 10.47], [4.84, 2.79, 10.81], [1.67, 3.19, 10.97], [4.1, 3.17, 12.32], [2.42, 2.82, 12.48], [2.14, 1.2, 12.86], [2.18, 0.0, 13.0], [4.56, 5.77, 13.14], [4.84, 4.15, 13.53], [1.68, 3.8, 13.68], [4.1, 3.8, 15.04], [2.42, 4.15, 15.2], [2.14, 5.77, 15.58], [4.59, 0.0, 15.72], [4.56, 1.2, 15.87], [4.84, 2.82, 16.25], [1.68, 3.17, 16.4], [4.1, 3.17, 17.77], [2.42, 2.82, 17.92], [2.14, 1.2, 18.31], [2.18, 0.0, 18.45], [4.56, 5.77, 18.59], [4.84, 4.15, 18.97], [1.68, 3.8, 19.13], [4.06, 3.8, 20.48], [2.4, 4.25, 20.63], [2.22, 5.93, 20.85], [9.38, 13.93, 21.27], [4.46, 1.18, 21.49], [4.75, 2.84, 21.74], [1.59, 3.39, 21.9], [3.98, 3.33, 23.22], [2.28, 3.09, 23.47], [1.86, 1.54, 23.99], [2.19, 0.46, 24.72], [4.73, 6.09, 23.02], [4.63, 4.68, 24.17], [1.51, 4.1, 24.72], [6.52, 9.65, 6.95], [5.03, 9.3, 7.45], [4.3, 7.8, 7.38], [4.55, 6.6, 7.41], [7.1, 12.39, 7.44], [7.23, 10.76, 7.97], [4.08, 10.46, 8.24], [6.52, 10.71, 9.58], [4.84, 11.07, 9.7], [4.56, 12.73, 9.89], [7.04, 6.93, 10.18], [7.02, 8.1, 10.47], [7.26, 9.76, 10.81], [4.09, 10.16, 10.97], [6.52, 10.14, 12.32], [4.84, 9.78, 12.48], [4.56, 8.16, 12.86], [4.59, 6.97, 13.0], [6.98, 12.74, 13.14], [7.26, 11.12, 13.53], [4.1, 10.77, 13.68], [6.52, 10.77, 15.04], [4.84, 11.12, 15.2], [4.56, 12.74, 15.58], [7.01, 6.97, 15.72], [6.98, 8.16, 15.87], [7.26, 9.78, 16.25], [4.1, 10.14, 16.4], [6.52, 10.14, 17.77], [4.84, 9.78, 17.92], [4.56, 8.16, 18.31], [4.59, 6.97, 18.45], [6.98, 12.74, 18.59], [7.26, 11.12, 18.97], [4.1, 10.77, 19.13], [6.54, 10.74, 20.49], [4.88, 11.17, 20.63], [4.66, 12.82, 20.94], [7.04, 6.98, 21.27], [6.98, 8.15, 21.58], [7.29, 9.82, 21.76], [4.16, 10.26, 21.91], [6.57, 10.39, 23.22], [4.91, 10.03, 23.46], [4.65, 8.34, 23.93], [4.71, 7.24, 23.36], [6.69, 13.05, 24.48], [7.32, 11.38, 24.49], [4.21, 10.95, 24.75], [8.94, 2.68, 6.95], [7.45, 2.33, 7.45], [6.72, 0.84, 7.38], [11.8, 13.57, 7.41], [9.52, 5.42, 7.44], [9.65, 3.79, 7.97], [6.5, 3.5, 8.24], [8.93, 3.74, 9.58], [7.25, 4.1, 9.7], [6.98, 5.76, 9.89], [14.29, 13.9, 10.18], [9.44, 1.13, 10.47], [9.67, 2.79, 10.81], [6.51, 3.19, 10.97], [8.93, 3.17, 12.32], [7.26, 2.82, 12.48], [6.98, 1.2, 12.86], [7.01, 0.0, 13.0], [9.4, 5.77, 13.14], [9.68, 4.15, 13.53], [6.52, 3.8, 13.68], [8.93, 3.8, 15.04], [7.26, 4.15, 15.2], [6.98, 5.77, 15.58], [9.43, 0.0, 15.72], [9.4, 1.2, 15.87], [9.68, 2.82, 16.25], [6.52, 3.17, 16.4], [8.93, 3.17, 17.77], [7.26, 2.82, 17.92], [6.98, 1.2, 18.31], [7.01, 0.0, 18.45], [9.4, 5.77, 18.59], [9.68, 4.15, 18.97], [6.52, 3.8, 19.13], [8.89, 3.78, 20.46], [7.22, 4.15, 20.66], [7.03, 5.81, 21.0], [9.48, 0.06, 21.22], [9.42, 1.23, 21.5], [9.62, 2.9, 21.73], [6.44, 3.17, 21.87], [8.79, 3.4, 23.17], [7.12, 3.04, 23.48], [6.89, 1.64, 24.5], [7.77, 0.55, 24.8], [9.72, 6.14, 23.26], [9.51, 4.59, 24.19], [6.25, 4.12, 24.5], [11.35, 9.65, 6.95], [9.86, 9.3, 7.45], [9.14, 7.8, 7.38], [9.38, 6.6, 7.41], [11.94, 12.39, 7.44], [12.07, 10.76, 7.97], [8.92, 10.46, 8.24], [11.35, 10.71, 9.58], [9.67, 11.07, 9.7], [9.4, 12.73, 9.89], [11.87, 6.93, 10.18], [11.86, 8.1, 10.47], [12.09, 9.76, 10.81], [8.92, 10.16, 10.97], [11.35, 10.14, 12.32], [9.68, 9.78, 12.48], [9.4, 8.16, 12.86], [9.43, 6.97, 13.0], [11.81, 12.74, 13.14], [12.09, 11.12, 13.53], [8.93, 10.77, 13.68], [11.35, 10.77, 15.04], [9.68, 11.12, 15.2], [9.4, 12.74, 15.58], [11.85, 6.97, 15.72], [11.81, 8.16, 15.87], [12.09, 9.78, 16.25], [8.93, 10.14, 16.4], [11.35, 10.14, 17.77], [9.68, 9.78, 17.92], [9.4, 8.16, 18.31], [9.43, 6.97, 18.45], [11.81, 12.74, 18.59], [12.09, 11.12, 18.97], [8.93, 10.77, 19.13], [11.37, 10.75, 20.47], [9.69, 11.12, 20.63], [9.42, 12.75, 21.05], [11.91, 7.07, 21.22], [11.89, 8.22, 21.61], [12.16, 9.9, 21.74], [9.0, 10.08, 21.83], [11.43, 10.5, 23.18], [9.78, 10.07, 23.37], [9.7, 8.42, 24.16], [9.73, 7.27, 23.65], [12.5, 13.2, 24.33], [12.18, 11.5, 24.41], [9.04, 11.18, 24.38], [4.79, 13.36, 36.26], [6.4, 12.43, 33.86], [4.79, 13.36, 31.3], [6.36, 12.43, 28.83], [4.73, 13.23, 25.55], [6.4, 10.57, 36.26], [8.01, 9.64, 33.86], [6.4, 10.57, 31.3], [8.01, 9.63, 28.9], [6.2, 10.39, 26.69], [8.01, 7.78, 36.26], [9.63, 6.86, 33.86], [8.02, 7.78, 31.3], [9.56, 6.93, 28.84], [8.0, 7.95, 26.39], [9.62, 5.0, 36.26], [1.57, 4.07, 33.86], [9.63, 5.0, 31.3], [1.6, 4.02, 28.88], [9.74, 5.06, 26.64], [1.56, 2.21, 36.26], [3.18, 1.28, 33.86], [1.57, 2.21, 31.3], [3.29, 1.44, 28.73], [1.67, 2.19, 26.1], [11.24, 13.36, 36.26], [12.85, 12.43, 33.86], [11.24, 13.36, 31.3], [12.93, 12.53, 28.7], [11.26, 13.28, 26.29], [12.85, 10.57, 36.26], [4.79, 9.64, 33.86], [12.85, 10.57, 31.3], [4.74, 9.51, 28.93], [12.76, 10.38, 26.67], [4.79, 7.78, 36.26], [6.4, 6.86, 33.86], [4.79, 7.78, 31.3], [6.39, 6.88, 28.77], [4.73, 7.74, 26.24], [6.4, 5.0, 36.26], [8.01, 4.07, 33.86], [6.4, 5.0, 31.3], [8.01, 4.03, 28.83], [6.66, 5.11, 26.28], [8.01, 2.21, 36.26], [9.63, 1.28, 33.86], [8.02, 2.21, 31.3], [9.8, 1.2, 28.7], [8.14, 2.04, 26.37], [8.01, 13.36, 36.26], [9.63, 12.43, 33.86], [8.02, 13.36, 31.3], [9.7, 12.44, 28.84], [7.9, 13.45, 26.47], [9.62, 10.57, 36.26], [11.24, 9.64, 33.86], [9.63, 10.57, 31.3], [11.1, 9.61, 28.9], [9.46, 10.72, 26.38], [11.24, 7.78, 36.26], [3.18, 6.86, 33.86], [11.24, 7.78, 31.3], [3.08, 6.88, 28.76], [11.11, 7.92, 26.33], [3.18, 5.0, 36.26], [4.79, 4.07, 33.86], [3.18, 5.0, 31.3], [4.86, 4.1, 28.67], [3.05, 5.0, 26.35], [4.79, 2.21, 36.26], [6.4, 1.28, 33.86], [4.79, 2.21, 31.3], [6.36, 1.27, 28.75], [5.06, 2.27, 26.04]], "largest_force_eV_per_A": 0.145}, "notes_on_the_results": {"warnings": ["The joined cell has rearranged, moving an atom of C in Si₂CN₄ by 1.3 Å, and another search could end elsewhere."]}, "run_times": ["structure search with the learned potential PET-MAD and D3 (271 atoms): 1,069 s on 16 vCPUs (AMD EPYC).", "r²SCAN+rVV10 potentials and edges of a bulk crystal in our DFT code (14 atoms): 5 s on 16 vCPUs (AMD EPYC).", "HSE06 band edges of a bulk crystal in our DFT code (14 atoms): 16 s on 16 vCPUs (AMD EPYC).", "r²SCAN+rVV10 relaxation of a slab in our DFT code, 3 runs (75 to 271 atoms): 132 to 2,407 s each on 16 vCPUs (AMD EPYC).", "r²SCAN+rVV10 single point of a slab in our DFT code, 3 runs (75 to 271 atoms): 118 to 1,009 s each on 16 vCPUs (AMD EPYC, Intel Xeon)."]}